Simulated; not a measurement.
{"series": "Single impacts of Ar at 15 eV on monoclinic HfO₂(-111), along the normal, aimed at a point 0.1 Å from the middle of the widest gap between the top atoms", "what_changes": "the surface's ending or coverage, and with it the atoms at the aim", "about": "These values are gathered from the members' own records, and the series may have further members that aren't given here. A pair of members is compared in the methods that have both. The methods disagree on it if two put it in opposite orders, each by more than any stated margin, and it's otherwise too close to tell if one is within that margin. Signs are counted likewise. A percentage is null where the mean size is within the margin. Agreement between methods doesn't show that they're right.", "quantities": [{"quantity": "the share of its energy that the projectile takes away, in %", "methods_and_checks": ["Each value is from one trajectory of a neutral atom into a slab at rest, by Born–Oppenheimer dynamics in VASP in the functional that is named. It hasn't been checked against measurements. The periodic cells are small, which can change what leaves and the damage. Such cells were tested against much larger ones with Ar, on a learned potential. Where either cell lost an atom off its top, both lost as many in about 70%. The counts of broken bonds differed by 28% of their mean. Bonds are judged by distance."], "members": [{"member": "bare monoclinic HfO₂(-111)", "note": "In r²SCAN: The Ar is reflected, and keeps 7.45 eV (49.6% of its energy). Nothing else leaves within 184 fs. No bond is left broken or new.", "r²SCAN": 49.6}, {"member": "chlorinated monoclinic HfO₂(-111), with 2.3 terminal Cl and 6.9 bridging Cl per nm²", "note": "In r²SCAN: The Ar is reflected, and keeps 1.68 eV (11.2% of its energy). Nothing else leaves within 342 fs. No bond is left broken or new. Its own record lists a doubt.", "r²SCAN": 11.2}, {"member": "fluorinated monoclinic HfO₂(-111), with 18.3 F per nm²", "note": "In r²SCAN: The Ar is reflected, and keeps 5.23 eV (34.9% of its energy). Nothing else leaves within 168 fs. Once relaxed, atoms of the slab that have moved by over 1 Å: none. The furthest move is 0.74 Å. Bonds between its remaining atoms that are broken: 1 Hf–F. New ones: none. That is only a rearrangement, within 0.2 eV of the untouched slab's energy. Its own record lists a doubt.", "r²SCAN": 34.9}]}, {"quantity": "the projectile's greatest depth beneath the top layer of Hf atoms, in Å", "methods_and_checks": ["Each value is from one trajectory of a neutral atom into a slab at rest, by Born–Oppenheimer dynamics in VASP in the functional that is named. It hasn't been checked against measurements. That layer's height is the one above which the slab at rest has about one such atom per 30 Å²."], "members": [{"member": "bare monoclinic HfO₂(-111)", "note": "Its highest Hf, which is bonded to 6 O, lies 0.3 Å above that layer, and its highest atom of any kind 1.2 Å.", "r²SCAN": -0.57}, {"member": "chlorinated monoclinic HfO₂(-111), with 2.3 terminal Cl and 6.9 bridging Cl per nm²", "note": "Its highest Hf, which is bonded to 3 Cl and 4 O, lies 0.1 Å above that layer, and its highest atom of any kind 2.3 Å. Its own record lists a doubt.", "r²SCAN": -1.01}, {"member": "fluorinated monoclinic HfO₂(-111), with 18.3 F per nm²", "note": "Its highest Hf, which is bonded to 3 O and 5 F, lies 0.3 Å above that layer, and its highest atom of any kind 2.1 Å. Its own record lists a doubt.", "r²SCAN": -1.47}]}, {"quantity": "the greatest kinetic energy of any of the slab's atoms, in eV", "methods_and_checks": ["Each value is from one trajectory of a neutral atom into a slab at rest, by Born–Oppenheimer dynamics in VASP in the functional that is named. It hasn't been checked against measurements."], "members": [{"member": "bare monoclinic HfO₂(-111)", "r²SCAN": 1.68}, {"member": "chlorinated monoclinic HfO₂(-111), with 2.3 terminal Cl and 6.9 bridging Cl per nm²", "note": "Its own record lists a doubt.", "r²SCAN": 2.55}, {"member": "fluorinated monoclinic HfO₂(-111), with 18.3 F per nm²", "note": "Its own record lists a doubt.", "r²SCAN": 3.35}]}, {"quantity": "the potential energy at the step with the greatest force on the projectile, in eV", "methods_and_checks": ["Single points in VASP on structures from one r²SCAN trajectory for each member, counted from the slab at rest and the projectile far away. All the methods share those structures, and what an impact leaves is partly chance, so their agreement doesn't make a jump between members a trend. No such energy has been checked against a measurement."], "members": [{"member": "bare monoclinic HfO₂(-111)", "r²SCAN": 10.24, "r²SCAN+rVV10": 10.0, "PBEsol": 9.5, "RPBE": 11.24}, {"member": "chlorinated monoclinic HfO₂(-111), with 2.3 terminal Cl and 6.9 bridging Cl per nm²", "note": "Its own record lists a doubt.", "r²SCAN": 8.71, "r²SCAN+rVV10": 8.44, "PBEsol": 7.88, "RPBE": 9.62}, {"member": "fluorinated monoclinic HfO₂(-111), with 18.3 F per nm²", "note": "Its own record lists a doubt.", "r²SCAN": 10.77, "r²SCAN+rVV10": 10.55, "PBEsol": 10.25, "RPBE": 11.81}], "agreement": {"margin": 0.2, "all methods": {"on_each_member's_sign": {"agree": 3, "disagree": 0}, "on_each_pair's_order": {"agree": 3, "disagree": 0}}, "r²SCAN+rVV10 against r²SCAN": {"on_each_member's_sign": {"agree": 3, "disagree": 0}, "on_each_pair's_order": {"agree": 3, "disagree": 0}, "mean_difference": -0.243, "mean_absolute_difference_as_percent_of_the_mean_size": 2.5, "mean_absolute_difference_in_changes_between_members_as_percent_of_their_mean_size": 2.4}, "PBEsol against r²SCAN": {"on_each_member's_sign": {"agree": 3, "disagree": 0}, "on_each_pair's_order": {"agree": 3, "disagree": 0}, "mean_difference": -0.697, "mean_absolute_difference_as_percent_of_the_mean_size": 7.0, "mean_absolute_difference_in_changes_between_members_as_percent_of_their_mean_size": 15.0}, "RPBE against r²SCAN": {"on_each_member's_sign": {"agree": 3, "disagree": 0}, "on_each_pair's_order": {"agree": 3, "disagree": 0}, "mean_difference": 0.983, "mean_absolute_difference_as_percent_of_the_mean_size": 9.9, "mean_absolute_difference_in_changes_between_members_as_percent_of_their_mean_size": 6.3}}}]}